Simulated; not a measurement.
{"formula": "AgSn2(PO4)3", "space_group": "R-3", "property": "Bader charges", "method": {"name": "r²SCAN, with Bader's analysis of the density", "program": "our DFT code", "known_error": "In our tests on over 100 crystals, our DFT code's and VASP's mean charges of an element differed by 0.01 e in the median, and by about 0.3 e at most, in perchlorates, where our DFT code's match a calculation with all the electrons."}, "notes": ["A Bader charge is not an oxidation state: in a salt it's usually smaller, and in an alloy it also counts how the atoms share the space.", "Our own script averages the atoms' charges, and gives any maximum of the density on a bond between two like atoms of a non-metal or metalloid to those atoms.", "The values leave out spin–orbit coupling.", "The remaining notes are on the crystal's structure and ground state.", "r²SCAN puts Cu's and Ag's filled d levels too high, so such a compound's gap is typically 0.8 to 1.5 eV too narrow, and can close."], "structure": {"cell": {"a": 8.503, "c": 22.761}, "sites": [["Ag", "3a", 0, 0, 0], ["Ag", "3b", 0, 0, 0.5], ["Sn", "6c", 0, 0, 0.1458], ["Sn", "6c", 0, 0, 0.351], ["P", "18f", 0.0011, 0.2921, 0.7499], ["O", "18f", 0.0061, 0.803, 0.1927], ["O", "18f", 0.0239, 0.1946, 0.0881], ["O", "18f", 0.0628, 0.2225, 0.6977], ["O", "18f", 0.068, 0.2109, 0.4077]], "relaxed_in": "r²SCAN", "starting_structure": "a guess, made by putting other elements into another crystal's structure, and relaxing or resizing it with learned potentials"}, "values": {"mean_charges_e": {"Ag": 0.78, "Sn": 2.78, "P": 3.91, "O": -1.51}, "mean_basin_volumes_Å3": {"Ag": 21.4, "Sn": 9.4, "P": 2.7, "O": 15.7}}, "ground_state": {"method": "r²SCAN", "program": "our DFT code", "energy_above_hull_meV_per_atom": 0, "magnetic_order": "none"}, "run_times": {"this_property": ["Our DFT code, r²SCAN single point with Bader charges (36 atoms, 98 k-points): 27 s on 16 vCPUs (AMD EPYC)."]}}